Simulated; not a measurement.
{"material": "Ima2 Ba₂In₂O₅(100) on Amm2 BaTiO₃(010)", "family": "junctions of semiconductors and insulators", "design": {"substrate": "BaTiO3 Amm2", "film": "Ba2In2O5", "fit": 1}, "method": "One abrupt interface between two stoichiometric slabs in vacuum, at 0 K, with the film strained to the substrate. Indices are on the axes of each space group's standard setting. Each crystal was relaxed beforehand in r²SCAN+rVV10 in VASP. The learned potential PET-MAD ranked its faces and endings, and with D3 chose the arrangement, and but for magnetic metals and some other magnets set the film's thinning and inner displacements and each slab's far face, which DFT holds as they are. r²SCAN+rVV10 in our DFT code (PAW, 480 eV, dipole correction) relaxed up to 6 Å on each side of the interface, and the same atoms of each slab alone, for up to three pairs of endings. The values are those of the pair with the highest work of separation less the cost of its two cuts, which is the potential's less what the bare slabs gain in DFT. Band edges are those of the unstrained bulk crystals in HSE06, plus any spin–orbit shift from r²SCAN in VASP, lined up by the atoms' potentials in each slab's middle, and followed to the interface along any field there.", "check_against_measurements": {"summary": "The valence offsets were compared with published measurements on 103 pairs, whatever face was measured, and the conduction offsets on 40, many of them derived from measured gaps. They were 0.91 and 0.93 eV off (root mean square). Half of the valence offsets were within 0.38 eV, but 19 missed by over 1 eV, and the worst by 3.9 eV. Sorted afterwards, those with a face that is said to be made neutral by a partly filled plane, or with a warning of a field, did no better than predicting no change, and those with a gap of over 6 eV were about 1.2 eV off. The work and the dipole are unchecked. About a fifth of the library was added after this comparison: most of its magnets, ordered alloys and semimetals, every crystal of over 24 atoms, and those with Pr, Nd or a noble gas.", "properties": {"valence offset": {"bar": "missed, with a mean error in a change of 0.92 eV, against a bar of 0.35 and 1.76 for predicting no change", "least_change_taken_as_resolved": "0.95 eV"}, "conduction offset": {"bar": "missed, with a mean error in a change of 0.70 eV, against a bar of 0.35 and 1.42 for predicting no change", "least_change_taken_as_resolved": "0.95 eV"}}}, "known_limit": "Our DFT code often warns that a k-mesh, which is shifted off Γ, lacks the crystal's symmetry. For 107 bulk crystals with that warning, the HSE06 gaps were within 0.1 eV of VASP's. Its effect on the slabs is untested.", "warnings": ["Nothing tests how far the two crystals would react in time, or whether this interface could be grown. Other faces, endings or oxygen contents can give very different values."], "caution": "Some of these results are doubtful; see the notes after them.", "substrate": {"formula": "BaTiO3", "space_group": "Amm2", "lattice_lengths_A": [3.972, 5.668, 5.683], "face": "(010)", "cells_in_the_ending": 1, "outer_planes_before_relaxing": "O, BaTiO at 1.4 Å, O₂ at 2.8 Å (the cut goes through a plane of O₂, and leaves it partly filled, with O)", "on_the_relaxed_bare_face": "each element's outermost atom lies at a depth of 0.0 Å for O, 1.1 Å for Ba and 1.2 Å for Ti", "hse06_gap_eV": 3.52, "r2scan_rvv10_gap_without_spin_orbit_coupling_eV": 2.44, "spin_orbit_coupling_included": true, "bare_ionisation_energy_eV": 6.99, "bare_electron_affinity_eV": 3.47}, "film": {"formula": "Ba2In2O5", "space_group": "Ima2", "lattice_lengths_A": [16.691, 6.109, 5.96], "face": "(100)", "cells_in_the_ending": 1, "outer_planes_before_relaxing": "InO, O₂ at 1.9 Å, Ba₂ at 2.4 Å (the cut goes through a plane of In₂O₂, and leaves it partly filled, with InO)", "on_the_relaxed_bare_face": "each element's outermost atom lies at a depth of 0.0 Å for O, 0.5 Å for In and 2.6 Å for Ba", "note": "The lattice lengths are the unstrained crystal's, and the bare levels the strained film's.", "hse06_gap_eV": 2.18, "r2scan_rvv10_gap_without_spin_orbit_coupling_eV": 1.34, "spin_orbit_coupling_included": true, "bare_ionisation_energy_eV": 5.83, "bare_electron_affinity_eV": 3.65}, "fit": "2 cells of Ba₂In₂O₅(100) on 3 of BaTiO₃(010), with [001] along [001], in 67.7 Å² and 213 atoms; the film is strained by −2.5% and −4.7% in the plane and +4.0% along its normal", "values": {"valence_offset_eV": 1.68, "conduction_offset_eV": 0.35, "work_of_separation_J_per_m2": 1.86, "shortest_distance_across_A": 1.93, "interface_dipole_eV": 0.53, "alignment": "staggered (type II), with the lower conduction edge in BaTiO₃ and the higher valence edge in Ba₂In₂O₅"}, "standard_errors": {}, "definitions": {"valence_offset_eV": "The film's valence edge less the substrate's.", "conduction_offset_eV": "The film's conduction edge less the substrate's.", "work_of_separation_J_per_m2": "The energy to part the interface into two relaxed slabs, with the film still strained.", "shortest_distance_across_A": "The shortest distance between an atom of the substrate and one of the film.", "interface_dipole_eV": "How far joining raises the film's levels against the substrate's, from where a common vacuum level puts them."}, "search": ["the learned potential PET-MAD, with D3's dispersion, relaxed 32 placings, and has a work of separation of 1.91 J/m² for this one", "BaTiO₃ ends, before relaxing and in one cell of its face, in O, BaTiO at 1.4 Å, O₂ at 2.8 Å (the cut goes through a plane of O₂, and leaves it partly filled, with O)", "Ba₂In₂O₅ ends, before relaxing and in one cell of its face, in InO, O₂ at 1.9 Å, Ba₂ at 2.4 Å (the cut goes through a plane of In₂O₂, and leaves it partly filled, with InO)"], "other_endings": [], "bonding": "shortest distance across 1.93 Å (O–Ti, the film's atom first); contacts within 1.17 times their covalent radii and 0.7 Å of both atoms' shortest: O–Ti 3.0 per nm² at 1.93–1.94 Å, In–O 8.9 per nm² at 2.16–2.29 Å, O–Ba 4.4 per nm² at 2.52–2.62 Å, Ba–O 1.5 per nm² at 2.91 Å", "structure": {"cell_A": [[0.0, 5.683, 0.0], [-11.915, 0.0, 0.0], [0.0, 0.0, 60.48]], "symbols": "O Ba Ti O O O Ba Ti O O O Ba Ti O O O Ba Ti O O O Ba Ti O O O Ba Ti O O O Ba Ti O O O Ba Ti O O O Ba Ti O O O Ba Ti O O O Ba Ti O O O Ba Ti O O O Ba Ti O O O Ba Ti O O O Ba Ti O O O Ba Ti O O O Ba Ti O O O Ba Ti O O O Ba Ti O O O Ba Ti O O O Ba Ti O O In O O O Ba Ba O O In In O O Ba Ba O O In In O O O O Ba Ba O O In In O O Ba Ba O O In In O O O O Ba Ba O O In In O O Ba Ba O O In O In O O O Ba Ba O O In In O O Ba Ba O O In In O O O O Ba Ba O O In In O O Ba Ba O O In In O O O O Ba Ba O O In In O O Ba Ba O O In O", "substrate_atoms": 105, "positions_from_the_learned_potential_A": [[-5.96, 1.42, 6.81], [-7.94, 0.01, 7.87], [-5.95, 2.63, 8.05], [-7.95, 3.01, 7.97], [-5.96, 1.51, 9.47], [-5.96, 4.43, 9.35], [-7.94, 2.85, 10.85], [-5.95, 5.6, 10.8], [-7.95, 0.06, 10.8], [-5.96, 4.35, 12.21], [-5.96, 1.51, 12.26], [-7.94, 0.01, 13.65], [-5.96, 2.78, 13.65], [-7.94, 2.92, 13.65], [-5.96, 1.51, 15.05], [-5.96, 4.35, 15.1], [-7.94, 2.85, 16.49], [-5.96, 5.62, 16.49], [-7.94, 0.08, 16.49], [-5.96, 4.35, 17.88], [-5.96, 1.51, 17.93], [-7.94, 0.01, 19.32], [-5.96, 2.78, 19.32], [-7.94, 2.92, 19.32], [-5.95, 1.52, 20.7], [-5.95, 4.37, 20.78], [-7.96, 2.84, 22.15], [-6.1, 5.64, 22.23], [-7.94, 0.08, 22.11], [-5.96, 4.33, 23.54], [-5.93, 1.5, 23.55], [-7.93, 5.65, 26.42], [-6.09, 2.82, 25.01], [-7.94, 2.88, 25.09], [-5.72, 1.53, 26.33], [-1.99, 1.42, 6.81], [-3.97, 0.01, 7.87], [-1.98, 2.63, 8.05], [-3.98, 3.01, 7.97], [-1.99, 1.51, 9.47], [-1.99, 4.43, 9.35], [-3.97, 2.85, 10.85], [-1.98, 5.6, 10.8], [-3.97, 0.06, 10.8], [-1.99, 4.35, 12.21], [-1.99, 1.51, 12.26], [-3.97, 0.01, 13.65], [-1.99, 2.78, 13.65], [-3.97, 2.92, 13.65], [-1.99, 1.51, 15.05], [-1.99, 4.35, 15.1], [-3.97, 2.85, 16.49], [-1.99, 5.62, 16.49], [-3.97, 0.08, 16.49], [-1.99, 4.35, 17.88], [-1.99, 1.51, 17.93], [-3.97, 0.01, 19.32], [-1.99, 2.78, 19.32], [-3.97, 2.92, 19.32], [-1.98, 1.49, 20.75], [-1.97, 4.33, 20.8], [-4.05, 2.87, 22.12], [-2.02, 5.67, 22.08], [-3.89, 0.06, 22.18], [-1.97, 4.35, 23.65], [-1.97, 1.42, 23.67], [-4.13, 0.03, 24.9], [-1.98, 2.87, 24.75], [-3.88, 2.88, 24.96], [-1.99, 2.81, 26.77], [-9.93, 1.42, 6.81], [-11.91, 0.01, 7.87], [-9.92, 2.63, 8.05], [-0.0, 3.01, 7.97], [-9.93, 1.51, 9.47], [-9.93, 4.43, 9.35], [-11.91, 2.85, 10.85], [-9.92, 5.6, 10.8], [-0.0, 0.06, 10.8], [-9.93, 4.35, 12.21], [-9.93, 1.51, 12.26], [0.0, 0.01, 13.65], [-9.93, 2.78, 13.65], [0.0, 2.92, 13.65], [-9.93, 1.51, 15.05], [-9.93, 4.35, 15.1], [0.0, 2.85, 16.49], [-9.93, 5.62, 16.49], [0.0, 0.08, 16.49], [-9.93, 4.35, 17.88], [-9.93, 1.51, 17.93], [0.0, 0.01, 19.32], [-9.93, 2.78, 19.32], [0.0, 2.92, 19.32], [-9.94, 1.53, 20.7], [-9.93, 4.37, 20.78], [-11.85, 2.85, 22.12], [-9.92, 5.62, 22.22], [-11.9, 0.06, 22.19], [-9.92, 4.33, 23.55], [-9.94, 1.52, 23.57], [-11.75, 0.03, 24.93], [-9.8, 2.81, 25.02], [-0.08, 2.88, 24.99], [-10.15, 1.54, 26.36], [-5.46, 2.83, 53.23], [-7.31, 2.84, 53.67], [-10.63, 2.81, 51.42], [-8.15, 5.68, 51.03], [-10.79, 5.66, 50.67], [-7.99, 2.81, 50.89], [-6.41, 4.21, 48.93], [-6.38, 1.38, 48.9], [-10.9, 2.82, 48.64], [-7.91, 5.66, 48.95], [-9.43, 4.23, 48.68], [-9.43, 1.4, 48.66], [-5.01, 5.65, 46.89], [-7.87, 2.8, 46.88], [-5.21, 2.91, 46.4], [-7.68, 0.05, 46.4], [-8.27, 5.48, 44.45], [-10.58, 2.63, 44.45], [-8.63, 3.41, 44.45], [-10.21, 0.57, 44.45], [-7.69, 0.05, 42.5], [-5.21, 2.91, 42.5], [-7.87, 2.8, 42.02], [-5.0, 5.65, 42.01], [-9.43, 1.38, 40.22], [-9.4, 4.22, 40.22], [-7.93, 5.66, 40.11], [-10.91, 2.82, 40.11], [-6.42, 1.38, 40.0], [-6.45, 4.22, 39.99], [-7.99, 2.8, 38.21], [-10.85, 5.64, 38.2], [-8.19, 0.07, 37.72], [-10.66, 2.89, 37.72], [-5.29, 2.64, 35.77], [-7.6, 5.48, 35.77], [-5.65, 0.57, 35.77], [-7.24, 3.41, 35.77], [-10.67, 2.89, 33.82], [-8.19, 0.06, 33.82], [-10.85, 5.64, 33.34], [-7.98, 2.81, 33.33], [-6.44, 4.24, 31.38], [-6.46, 1.42, 31.37], [-10.91, 2.82, 31.49], [-7.93, 5.66, 31.14], [-9.4, 4.2, 31.23], [-9.45, 1.39, 31.22], [-4.87, 5.66, 29.5], [-7.92, 2.82, 29.39], [-4.7, 2.82, 29.07], [-7.84, 5.66, 28.95], [-11.66, 2.88, 27.15], [-10.17, 4.19, 26.36], [-11.42, 2.83, 53.23], [-1.35, 2.84, 53.67], [-4.67, 2.81, 51.42], [-2.2, 5.68, 51.03], [-4.83, 5.66, 50.67], [-2.03, 2.81, 50.89], [-0.45, 4.21, 48.93], [-0.42, 1.38, 48.9], [-4.94, 2.82, 48.64], [-1.95, 5.66, 48.95], [-3.47, 4.23, 48.68], [-3.47, 1.4, 48.66], [-10.96, 5.65, 46.89], [-1.91, 2.8, 46.88], [-11.17, 2.91, 46.4], [-1.73, 0.05, 46.4], [-2.31, 5.48, 44.45], [-4.62, 2.63, 44.45], [-2.67, 3.41, 44.45], [-4.26, 0.57, 44.45], [-1.73, 0.05, 42.5], [-11.17, 2.91, 42.5], [-1.91, 2.8, 42.02], [-10.96, 5.65, 42.01], [-3.47, 1.38, 40.22], [-3.44, 4.22, 40.22], [-1.97, 5.66, 40.11], [-4.95, 2.82, 40.11], [-0.46, 1.38, 40.0], [-0.5, 4.22, 39.99], [-2.03, 2.8, 38.21], [-4.89, 5.64, 38.2], [-2.23, 0.07, 37.72], [-4.7, 2.89, 37.72], [-11.25, 2.64, 35.77], [-1.64, 5.48, 35.77], [-11.61, 0.57, 35.77], [-1.28, 3.41, 35.77], [-4.71, 2.89, 33.82], [-2.23, 0.06, 33.82], [-4.89, 5.64, 33.34], [-2.03, 2.81, 33.33], [-0.46, 4.24, 31.6], [-0.46, 1.39, 31.6], [-4.95, 2.82, 31.49], [-1.96, 5.66, 31.37], [-3.47, 4.23, 31.45], [-3.52, 1.36, 31.44], [-11.03, 5.66, 29.48], [-1.98, 2.8, 29.68], [-11.23, 2.81, 29.09], [-1.88, 5.65, 29.23], [-4.22, 2.87, 27.14], [-5.7, 4.18, 26.33]], "relaxed_positions_A": [[-5.96, 1.42, 6.81], [-7.94, 0.01, 7.87], [-5.95, 2.63, 8.05], [-7.95, 3.01, 7.97], [-5.96, 1.51, 9.47], [-5.96, 4.43, 9.35], [-7.94, 2.85, 10.85], [-5.95, 5.6, 10.8], [-7.95, 0.06, 10.8], [-5.96, 4.35, 12.21], [-5.96, 1.51, 12.26], [-7.94, 0.01, 13.65], [-5.96, 2.78, 13.65], [-7.94, 2.92, 13.65], [-5.96, 1.51, 15.05], [-5.96, 4.35, 15.1], [-7.94, 2.85, 16.49], [-5.96, 5.62, 16.49], [-7.94, 0.08, 16.49], [-5.96, 4.35, 17.88], [-5.96, 1.51, 17.93], [-7.94, 0.01, 19.32], [-5.96, 2.78, 19.32], [-7.94, 2.92, 19.32], [-5.95, 1.52, 20.7], [-5.95, 4.36, 20.76], [-7.96, 2.84, 22.15], [-6.08, 5.64, 22.23], [-7.94, 0.07, 22.1], [-5.95, 4.32, 23.53], [-5.93, 1.48, 23.53], [-7.93, 5.65, 26.44], [-6.08, 2.82, 25.01], [-7.94, 2.87, 25.09], [-5.71, 1.52, 26.32], [-1.99, 1.42, 6.81], [-3.97, 0.01, 7.87], [-1.98, 2.63, 8.05], [-3.98, 3.01, 7.97], [-1.99, 1.51, 9.47], [-1.99, 4.43, 9.35], [-3.97, 2.85, 10.85], [-1.98, 5.6, 10.8], [-3.97, 0.06, 10.8], [-1.99, 4.35, 12.21], [-1.99, 1.51, 12.26], [-3.97, 0.01, 13.65], [-1.99, 2.78, 13.65], [-3.97, 2.92, 13.65], [-1.99, 1.51, 15.05], [-1.99, 4.35, 15.1], [-3.97, 2.85, 16.49], [-1.99, 5.62, 16.49], [-3.97, 0.08, 16.49], [-1.99, 4.35, 17.88], [-1.99, 1.51, 17.93], [-3.97, 0.01, 19.32], [-1.99, 2.78, 19.32], [-3.97, 2.92, 19.32], [-1.98, 1.49, 20.74], [-1.97, 4.33, 20.78], [-4.05, 2.86, 22.11], [-2.01, 5.67, 22.08], [-3.89, 0.05, 22.17], [-1.97, 4.34, 23.64], [-1.97, 1.41, 23.66], [-4.12, 0.02, 24.9], [-1.99, 2.86, 24.75], [-3.88, 2.87, 24.95], [-2.0, 2.83, 26.76], [-9.93, 1.42, 6.81], [-11.91, 0.01, 7.87], [-9.92, 2.63, 8.05], [-0.0, 3.01, 7.97], [-9.93, 1.51, 9.47], [-9.93, 4.43, 9.35], [-11.91, 2.85, 10.85], [-9.92, 5.6, 10.8], [-0.0, 0.06, 10.8], [-9.93, 4.35, 12.21], [-9.93, 1.51, 12.26], [0.0, 0.01, 13.65], [-9.93, 2.78, 13.65], [0.0, 2.92, 13.65], [-9.93, 1.51, 15.05], [-9.93, 4.35, 15.1], [0.0, 2.85, 16.49], [-9.93, 5.62, 16.49], [0.0, 0.08, 16.49], [-9.93, 4.35, 17.88], [-9.93, 1.51, 17.93], [0.0, 0.01, 19.32], [-9.93, 2.78, 19.32], [0.0, 2.92, 19.32], [-9.94, 1.53, 20.7], [-9.93, 4.36, 20.77], [-11.85, 2.85, 22.12], [-9.91, 5.63, 22.23], [-11.91, 0.06, 22.18], [-9.94, 4.32, 23.54], [-9.95, 1.5, 23.56], [-11.77, 0.02, 24.92], [-9.8, 2.81, 25.03], [-0.09, 2.87, 24.99], [-10.16, 1.53, 26.35], [-5.46, 2.83, 53.22], [-7.31, 2.84, 53.66], [-10.63, 2.81, 51.41], [-8.15, 5.68, 51.03], [-10.78, 5.66, 50.66], [-7.98, 2.82, 50.88], [-6.41, 4.22, 48.92], [-6.38, 1.39, 48.89], [-10.9, 2.82, 48.63], [-7.91, 5.66, 48.95], [-9.42, 4.24, 48.67], [-9.43, 1.4, 48.66], [-5.0, 5.65, 46.88], [-7.87, 2.81, 46.88], [-5.21, 2.91, 46.39], [-7.68, 0.05, 46.39], [-8.26, 5.48, 44.44], [-10.57, 2.64, 44.44], [-8.63, 3.41, 44.44], [-10.21, 0.57, 44.44], [-7.68, 0.05, 42.49], [-5.21, 2.91, 42.5], [-7.87, 2.8, 42.01], [-5.0, 5.65, 42.01], [-9.43, 1.38, 40.22], [-9.39, 4.22, 40.21], [-7.92, 5.66, 40.1], [-10.9, 2.82, 40.1], [-6.41, 1.38, 39.99], [-6.45, 4.22, 39.99], [-7.98, 2.81, 38.2], [-10.84, 5.65, 38.19], [-8.19, 0.07, 37.71], [-10.66, 2.89, 37.71], [-5.29, 2.64, 35.76], [-7.59, 5.48, 35.76], [-5.65, 0.57, 35.76], [-7.23, 3.41, 35.76], [-10.66, 2.89, 33.81], [-8.19, 0.07, 33.81], [-10.85, 5.65, 33.33], [-7.98, 2.81, 33.32], [-6.44, 4.24, 31.37], [-6.46, 1.43, 31.36], [-10.9, 2.82, 31.5], [-7.93, 5.66, 31.17], [-9.4, 4.2, 31.22], [-9.45, 1.39, 31.22], [-4.89, 5.67, 29.5], [-7.92, 2.82, 29.41], [-4.72, 2.82, 29.07], [-7.84, 5.66, 28.96], [-11.66, 2.87, 27.15], [-10.18, 4.19, 26.34], [-11.42, 2.83, 53.22], [-1.35, 2.84, 53.66], [-4.67, 2.81, 51.41], [-2.19, 5.68, 51.03], [-4.83, 5.66, 50.66], [-2.03, 2.82, 50.88], [-0.45, 4.22, 48.92], [-0.42, 1.39, 48.89], [-4.94, 2.82, 48.63], [-1.95, 5.66, 48.95], [-3.47, 4.24, 48.67], [-3.47, 1.4, 48.66], [-10.96, 5.65, 46.88], [-1.91, 2.81, 46.88], [-11.17, 2.91, 46.39], [-1.72, 0.05, 46.39], [-2.31, 5.48, 44.44], [-4.62, 2.64, 44.44], [-2.67, 3.41, 44.44], [-4.25, 0.57, 44.44], [-1.73, 0.05, 42.49], [-11.16, 2.91, 42.5], [-1.91, 2.8, 42.01], [-10.96, 5.65, 42.01], [-3.47, 1.38, 40.22], [-3.44, 4.22, 40.21], [-1.97, 5.66, 40.1], [-4.95, 2.82, 40.1], [-0.46, 1.38, 39.99], [-0.49, 4.22, 39.99], [-2.03, 2.81, 38.2], [-4.89, 5.65, 38.19], [-2.23, 0.07, 37.71], [-4.7, 2.89, 37.71], [-11.24, 2.64, 35.76], [-1.64, 5.48, 35.76], [-11.61, 0.57, 35.76], [-1.28, 3.41, 35.76], [-4.71, 2.89, 33.81], [-2.23, 0.07, 33.81], [-4.89, 5.65, 33.33], [-2.02, 2.81, 33.32], [-0.46, 4.25, 31.57], [-0.46, 1.39, 31.57], [-4.95, 2.82, 31.5], [-1.97, 5.66, 31.36], [-3.47, 4.23, 31.43], [-3.52, 1.36, 31.42], [-11.02, 5.66, 29.49], [-1.98, 2.81, 29.67], [-11.22, 2.82, 29.09], [-1.87, 5.65, 29.18], [-4.23, 2.87, 27.14], [-5.7, 4.18, 26.32]], "largest_force_eV_per_A": 0.066}, "notes_on_the_results": {"warnings": ["BaTiO₃'s bare levels, and so the dipole, are those of its partly filled plane, and may be far from a real surface's. So may the line-up, where the crystals hardly bond.", "Alone, the slab of Ba₂In₂O₅ has states deep in its gap, as a face that isn't fully reconstructed does. Its bare levels, the dipole and the work may therefore be far from a real surface's, and so may the line-up where the crystals hardly bond.", "The joined cell has next to no gap in r²SCAN, so the offsets depend on how the states there are filled.", "The joined cell has rearranged, moving an atom of Ba in BaTiO₃ by 1.5 Å and an atom of O in Ba₂In₂O₅ by 3.2 Å, and another search could end elsewhere.", "The crystals have begun to react or mix, and the values include that. These atoms have lost at least half of their shortest bonds to their own crystal, and are bonded to the other: 1 Ba of BaTiO₃ (from O to O).", "Alone, the slab of Ba₂In₂O₅ has rearranged, moving an atom of In by 3.1 Å. Its bare levels are that slab's, and the work is measured against it."]}, "run_times": ["structure search with the learned potential PET-MAD and D3 (213 atoms): 529 s on 16 vCPUs (Intel Xeon).", "r²SCAN+rVV10 potentials and edges of a bulk crystal in our DFT code, 2 runs (5 to 18 atoms): 17 s each on 16 vCPUs (AMD EPYC, Intel Xeon).", "HSE06 band edges of a bulk crystal in our DFT code (5 atoms): 19 s on 16 vCPUs (Intel Xeon).", "HSE06 band edges of a bulk crystal in our DFT code (18 atoms): 14 s on 60 vCPUs (AMD EPYC).", "r²SCAN+rVV10 relaxation of a slab in our DFT code, 3 runs (105 to 213 atoms): 156 to 892 s each on 16 vCPUs (AMD EPYC).", "r²SCAN+rVV10 single point of a slab in our DFT code, 3 runs (105 to 213 atoms): 73 to 294 s each on 16 vCPUs (AMD EPYC)."]}